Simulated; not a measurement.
{"formula": "Ba4CaIr3O12", "space_group": "C2/m", "property": "altermagnetism and spin splitting", "method": {"name": "r²SCAN", "program": "dft", "known_error": "Its classing of a given order agreed with a second analysis for all 137 antiferromagnets in our tests, so it is as sure as the calculated order and structure."}, "notes": ["These values belong to the calculated collinear order, which may well not be the real one, and another order would have others.", "The values leave out spin–orbit coupling.", "The remaining notes are on the crystal's structure and ground state.", "Without a U, r²SCAN can turn an insulating oxide or halide with moments into a metal.", "The magnetic orders were compared without spin–orbit coupling, which is strong on Ir, and can change which is lowest.", "r²SCAN can give a metal moments that are too large, or that the real one lacks, and can choose the wrong order."], "structure": {"cell": {"a": 10.231, "b": 5.866, "c": 10.557, "beta": 111.73}, "sites": [["Ba", "4i", 0.1289, 0, 0.3817], ["Ba", "4i", 0.2827, 0, 0.8655], ["Ca", "2a", 0, 0, 0], ["Ir", "2d", 0, 0.5, 0.5], ["Ir", "4i", 0.4252, 0, 0.2412], ["O", "4i", 0.2351, 0, 0.1123], ["O", "4i", 0.3761, 0, 0.6113], ["O", "8j", 0.0228, 0.2665, 0.8573], ["O", "8j", 0.1192, 0.2683, 0.6364]], "relaxed_in": "r²SCAN", "starting_structure": "a guess, made by putting other elements into another crystal's structure, and relaxing or resizing it with learned potentials"}, "values": {"is_altermagnet": false, "largest_spin_moment_within_a_sphere_μB": 0.68}, "ground_state": {"method": "r²SCAN", "program": "dft", "energy_above_hull_meV_per_atom": 2, "magnetic_order": "antiferromagnetic"}, "notes_on_the_results": {"notes": ["In the calculated order, spins are opposed in all of the Ir2–Ir2 pairs at 5.10 Å and in none at 5.82 Å. An element's sites are numbered as they come in the structure. The real crystal's pattern can be another.", "It isn't an altermagnet, since a translation takes one spin's atoms to the other's, which makes the two spins' bands the same at every k-point. None of the orders that were searched is one."]}}